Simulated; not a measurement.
{"formula": "La2Sc2Pt2O", "space_group": "I4/mmm", "property": "orbital make-up of the electronic states", "method": {"name": "r²SCAN, with Löwdin's projections of the states", "program": "our DFT code", "known_error": "In our tests on 61 crystals, our DFT code and VASP agreed within 0.05 eV on a centre and 1 point on a share nine times in ten, but another choice of orbitals often changes a share by 10 to 60% of itself, and typically moves a centre by 0.1 eV, or by 0.3 for an early metal's d and 0.7 for a metal's p."}, "notes": ["Our DFT code projects the states on free atoms' orbitals, made orthogonal by Löwdin's method, and our own script averages over energy, so counts and shares are approximate.", "A shell's centre is the mean energy of the middle 80% of its filled states, over all its element's atoms, and its marks are the means around their 10% and 90% points. Its count includes its share of the bonds, so a formally empty shell has one too.", "What a shell has below the lowest energy that is counted, as in the 2s bands of N, O and F, is left out, so its count can be short.", "Energies are from the Fermi level, and states are counted down to −12 eV. A shell may have gaps between its marks, so its centre is a mean and needn't be a level. Weight in a distant band can pull a mark far out, and the centre too.", "Densities of states are of both spins, and are converged to about 5%, except beside narrow peaks and in dips. Those at the Fermi level are averaged over about 0.1 eV, so beside a steep edge they take in its tail.", "The rest of the states lies in shells that aren't named, such as most elements' outer s, or in no orbital, as between the atoms. Most metals' empty p shells aren't projected on, so their neighbours' counts and shares take in part of that weight.", "The d shells of La and Sc are wide enough to take in part of the neighbours' states, so their weight in the filled states and at the Fermi level can be too high.", "The f shell of La is empty in the free atom, so its count is mixed in from other states, and its weight in the filled states and at the Fermi level depends much on the projection.", "These states are calculated without spin–orbit coupling, which would split Pt 5d."], "values": {"filled_shells": {"La 5d": {"electrons_per_atom": 2.2, "centre_eV": -2.02, "lower_mark_eV": -4.9, "upper_mark_eV": -0.2}, "La 4f": {"electrons_per_atom": 0.2, "centre_eV": -2.37, "lower_mark_eV": -4.6, "upper_mark_eV": -0.2}, "Sc 3d": {"electrons_per_atom": 1.7, "centre_eV": -2.75, "lower_mark_eV": -6.0, "upper_mark_eV": -0.2}, "Pt 5d": {"electrons_per_atom": 8.9, "centre_eV": -3.59, "lower_mark_eV": -4.1, "upper_mark_eV": -3.1}, "O 2p": {"electrons_per_atom": 4.9, "centre_eV": -5.97, "lower_mark_eV": -6.8, "upper_mark_eV": -4.6}}, "states_at_the_fermi_level_per_eV_per_atom": 0.64, "mean_states_per_eV_per_atom_in_ranges_from_the_fermi_level": {"−1.5 to 0 eV": 0.54, "−0.3 to 0 eV": 0.82, "0 to 0.3 eV": 0.73, "0 to 1.5 eV": 0.86}, "shares_at_the_fermi_level_percent": {"La 5d": 40, "Sc 3d": 30, "Pt 5d": 5, "La 4f": 4, "O 2p": 1, "the rest": 20}, "states_at_the_fermi_level_per_eV_per_atom_of_its_element": {"La 5d": 0.9, "La 4f": 0.086, "Sc 3d": 0.67, "Pt 5d": 0.12, "O 2p": 0.024}}, "structure": {"cell": {"a": 4.425, "c": 14.878}, "sites": [["La", "4e", 0, 0, 0.1798], ["Sc", "4c", 0, 0.5, 0], ["Pt", "4e", 0, 0, 0.3791], ["O", "2a", 0, 0, 0]], "relaxed_in": "r²SCAN", "starting_structure": "a guess, made by putting other elements into another crystal's structure, and relaxing or resizing it with learned potentials"}, "ground_state": {"method": "r²SCAN", "program": "our DFT code", "energy_above_hull_meV_per_atom": 0, "magnetic_order": "none"}, "notes_on_the_results": {"notes": ["Within 1.5 eV of the Fermi level the density of states, per eV and atom and averaged over about 0.1 eV, is highest (1.34) at +0.40 eV. It stays above half of that from +0.12 to +0.53 eV. Within 1.5 eV of the Fermi level it is lowest (0.13) at the lower end of that range."]}, "run_times": {"this_property": ["Our DFT code, r²SCAN single point with density of states (7 atoms, 9×9×9 k-mesh, 16×16×16 k-mesh for the density of states): 20 s on 16 vCPUs (AMD EPYC)."]}}